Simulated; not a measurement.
{"formula": "Nb4CP2", "space_group": "P-62m", "property": "plasma frequency and Fermi velocity", "method": {"name": "r²SCAN", "program": "The DFT code and BoltzTraP2 26.3.1", "known_error": "In our tests on 28 metals, its plasma frequencies missed the measured ones by 13% in the median and were mostly too high, most of all in the magnets Fe and FeSn, at 1.7 and 2.6 times the measured."}, "notes": ["BoltzTraP2 interpolated the bands from 1036 irreducible k-points. The sums over the Fermi surface are at 300 K, without spin–orbit coupling. The plasma frequency is Drude's, unscreened. All electrons are taken to have one mean free path λ, which isn't calculated. Correlations that make electrons heavier are left out."], "structure": {"cell": {"a": 10.241, "c": 3.363}, "sites": [["Nb", "3f", 0.1839, 0, 0], ["Nb", "3f", 0.4673, 0, 0], ["Nb", "6k", 0.2077, 0.7553, 0.5], ["C", "3g", 0.3288, 0, 0.5], ["P", "1b", 0, 0, 0.5], ["P", "2c", "1/3", "2/3", 0], ["P", "3f", 0.7182, 0, 0]], "relaxed_in": "r²SCAN", "starting_structure": "a guess, made by putting other elements into another crystal's structure, and relaxing or resizing it with learned potentials"}, "values": {"plasma_frequency_eV": 2.86, "rms_fermi_velocity_1e5_m_per_s": 2.93, "resistivity_times_mean_free_path_1e-16_ohm_m2": 19.3, "lowest_plasma_frequency_eV": 2.53, "highest_plasma_frequency_eV": 3.44, "resistivity_times_mean_free_path_along_best_axis_1e-16_ohm_m2": 13.3, "resistivity_times_mean_free_path_along_worst_axis_1e-16_ohm_m2": 24.9}, "ground_state": {"method": "r²SCAN", "program": "dft", "energy_above_hull_meV_per_atom": 3, "magnetic_order": "none"}, "notes_on_the_results": {"notes": ["The plasma frequency is 2.53 eV in the ab plane and 3.44 along c, with a root mean square of 2.86. On their own k-mesh, these sums have 0.53 states per eV and atom at the Fermi level.", "The resistivity times λ is 24.9 × 10⁻¹⁶ Ω m² in the ab plane and 13.3 along c, with a harmonic mean of 19.3."]}, "run_times": {"this_property": ["r²SCAN single point with band energies, 9 runs (21 atoms, 192 k-points): from 15 s (bands at 40 k-points) to 3.0 min (bands at 1,036 k-points) on 16 vCPUs, summing to 8.1 min.", "BoltzTraP2, band interpolation and Boltzmann transport, 5 runs (21 atoms, 10 bands): from 3 s (40 irreducible k-points) to 12 s (1,036 irreducible k-points) on 4 vCPUs (Intel Xeon), summing to 26 s.", "Together these used 2.2 vCPU-hours."]}}